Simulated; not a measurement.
{"property": "how strain changes a point defect's energies", "host": "monoclinic ZrO2", "formula": "ZrO2", "defect": "N on a site of O paired with Si on a site of Zr", "symbol": "N_O–Si_Zr", "method": "Plane-wave PAW DFT, in a supercell of 144 sites with one k-point away from Γ, Gaussian smearing of 0.01 eV and no symmetry, at 0 K and without vibrations, dispersion or spin–orbit coupling. Each charge starts from its own lowest site, structure and spin, which a search of many sites, rebonded shapes and random moves had found in r²SCAN and HSE06, without strain and with an older build. HSE06 relaxed the atoms to 0.005 eV/Å without strain, and to 0.01 at each strain of the series. DD-r²SCAN and r²SCAN each moved the atoms again, without strain. Each method has its own lattice and elastic constants, and its cutoff's middle is 510 eV in HSE06, 570 eV in DD-r²SCAN and 570 eV in r²SCAN. DD-r²SCAN is a dielectric-dependent global hybrid on r²SCAN, whose 20.6% of exact exchange is the inverse of r²SCAN's optical permittivity. Each relaxed cell was searched for lower electronic states, with an open shell's net spin held. A strained one starts from the unstrained structure and magnetic order, so another form may come lower under strain. Dipoles come from the stress less the perfect supercell's, averaged over the defect's own symmetry. Charged formation energies have Kumagai and Oba's correction, with r²SCAN's static permittivity and its slope in the strain. Their dipoles take the band edge's own slope, in place of the program's estimated offset.", "known_error": "Against measurements, and as a share of their mean size, HSE06 missed the volumes of 12 dopants in Si, Ge, GaAs and diamond by 20% on average, the pressure shifts of 16 levels in Si, Ge, GaAs and InP by 19%, and the traceless dipoles of 6 defects in Si and diamond by 26%, with every clear sign right. Most of those levels' shifts are largely the band's own. No other host was checked, and so no oxide or nitride.", "definitions": "Strain and stress are positive in tension. The conventional cell's a lies along x and its b in the plane of x and y, and tensors are listed as xx, yy, zz, yz, xz and xy. The elastic dipole is minus the formation energy's slope in the strain, with the atoms' chemical potentials fixed. The relaxation volume is that energy's slope in the pressure, where 1 Å³ is 6.24 meV/GPa. It's the crystal's change of volume at a fixed number of sites. An atom's listed neighbours are only its nearest, and may leave out bonds that are over about a tenth longer. A charged defect's values depend on where its electrons go, and have the Fermi level tied to the valence band's top unless they name the conduction band. Where a strain splits either edge, dipoles and slopes take its mean, while the series takes the highest valence state and the lowest conduction one. Under biaxial strain the crystal is a film on the named plane with a free face, and under uniaxial stress a bar along the named direction with free sides, both by linear elasticity. The values hold only for the printed form and its copies under the host's symmetry. Any form on an unlike site or along an unlike bond wasn't strained, though it can lie close in energy and have slopes of the other sign.", "notes": ["By the search it can also take the charge +4, +5 and +7, at which it wasn't strained.", "All the methods share a supercell and k-point that needn't have the host's symmetry. Where an unpaired electron has nearly equal orbitals to choose from, that can pick one or turn the dipole."], "host_crystal": {"space_group": "P2_1/c", "a_b_c_Å": {"HSE06": [5.15, 5.197, 5.323], "DD-r²SCAN": [5.135, 5.199, 5.305], "r²SCAN": [5.153, 5.225, 5.33]}, "β_in_HSE06_degrees": 99.6, "volume_per_atom_Å3": {"HSE06": 11.71, "DD-r²SCAN": 11.65, "r²SCAN": 11.8}, "bulk_modulus_GPa": {"HSE06": 203, "DD-r²SCAN": 185, "r²SCAN": 176}, "elastic_constants_in_HSE06_GPa": {"C11": 344, "C12": 177, "C13": 107, "C15": 45, "C22": 393, "C23": 170, "C25": -6, "C33": 293, "C35": 1, "C44": 87, "C46": -10, "C55": 92, "C66": 130}, "band_gap_eV": {"HSE06": 5.3, "DD-r²SCAN": 6.02, "r²SCAN": 4.15}, "gap_under_pressure_meV_per_GPa": {"HSE06": -3.6, "DD-r²SCAN": 1.9, "r²SCAN": 0.8}, "dipole_to_add_per_unit_charge_for_the_conduction_band_in_HSE06_eV": [0.1, 3.7, -3.5, 0.0, -2.1, 0.0]}, "states": [{"charge": 3, "net_spin_μB": 0, "structure_in_HSE06": {"point_group_within_0.1_Å": "1", "in_words": "One N lies between the sites, with 2 O at 1.39 to 1.42 Å and 1 Si at 1.82 Å. One Si has 4 O at 1.71 to 1.80 Å and 1 N at 1.82 Å, and lies 0.75 Å from a site of Zr, which in the perfect crystal has 7 neighbours at a mean 2.15 Å. A site of O, which in the perfect crystal has 3 neighbours at a mean 2.08 Å, is empty, with 2 Zr at 2.23 to 2.26 Å and 1 Si at 2.66 Å from its middle. The host's other largest moves are O by 0.37 Å.", "nearest_atoms_Å": ["N 0.32 -0.62 0.15", "Si -1.39 -0.17 -0.27", "O 0.69 -1.62 -0.75", "O 0.26 -1.17 1.45", "O -1.44 1.06 -1.45", "O -2.22 -1.31 0.72", "O -1.72 1.08 0.94", "O -1.73 -1.27 -1.65", "Zr 1.86 0.05 2.07", "Zr 2.37 2.45 -0.70"]}, "Bader_charges_and_volumes_in_HSE06": "N -0.40 e and 11.0 Å³; Si +3.26 e and 3.0 Å³; the perfect host's O -1.36 e and 12.7 Å³; the perfect host's Zr +2.73 e and 9.8 Å³", "elastic_dipole_eV": {"HSE06": [0.1, -2.3, -2.7, -3.5, 2.3, 0.9], "DD-r²SCAN": [-1.7, -2.9, -6.1, -3.4, 2.7, 0.6], "r²SCAN": [-0.7, -2.1, -5.3, -3.2, 2.5, 0.6]}, "relaxation_volume_Å3": {"HSE06": -1.6, "DD-r²SCAN": -4.3, "r²SCAN": -3.6}, "relaxation_volume_with_the_Fermi_level_at_the_conduction_band_Å3": {"HSE06": -3.3, "DD-r²SCAN": -3.3, "r²SCAN": -3.3}, "slopes_of_the_formation_energy": {"meV_per_%_of_biaxial_strain": {"(0 0 1)": {"HSE06": 7, "DD-r²SCAN": -6, "r²SCAN": -16}}, "meV_per_%_of_strain_under_uniaxial_stress": {"[1 0 0]": {"HSE06": -2, "DD-r²SCAN": 17, "r²SCAN": 10}}}}, {"charge": 2, "net_spin_μB": 1, "structure_in_HSE06": {"point_group_within_0.04_Å": "1", "in_words": "One N lies between the sites, with 1 O at 1.35 Å, 1 Si at 1.83 Å and 1 Zr at 2.23 Å. One Si has 4 O at 1.71 to 1.78 Å and 1 N at 1.83 Å, and lies 0.60 Å from a site of Zr, which in the perfect crystal has 7 neighbours at a mean 2.15 Å. A site of O, which in the perfect crystal has 3 neighbours at a mean 2.08 Å, is empty, with 2 Zr at 2.26 to 2.29 Å and 1 Si at 2.56 Å from its middle. The host's other largest moves are O by 0.43 Å and O by 0.34 Å. The largest moments, in μB, are 0.65 on N and 0.19 on O.", "nearest_atoms_Å": ["N 0.09 -0.06 0.63", "Si -1.04 -0.69 -0.66", "O 0.04 -0.91 1.68", "O 0.25 -1.74 -1.04", "O -1.44 0.78 -1.45", "O -2.12 -1.39 0.48", "O -1.94 -1.49 -1.98", "Zr 1.79 0.13 2.07", "Zr 2.26 2.40 -0.78"]}, "Bader_charges_and_volumes_in_HSE06": "N -0.61 e and 12.3 Å³; Si +3.27 e and 2.9 Å³", "elastic_dipole_eV": {"HSE06": [-2.4, 4.5, 9.0, 5.5, 1.2, 8.9], "DD-r²SCAN": [-4.2, 3.5, 6.2, 5.9, 1.8, 9.0], "r²SCAN": [-3.5, 3.9, 6.1, 5.7, 1.5, 8.6]}, "relaxation_volume_Å3": {"HSE06": 2.9, "DD-r²SCAN": 1.0, "r²SCAN": 1.4}, "relaxation_volume_with_the_Fermi_level_at_the_conduction_band_Å3": {"HSE06": 1.7, "DD-r²SCAN": 1.6, "r²SCAN": 1.7}, "slopes_of_the_formation_energy": {"meV_per_%_of_biaxial_strain": {"(0 0 1)": {"HSE06": 70, "DD-r²SCAN": 76, "r²SCAN": 63}}, "meV_per_%_of_strain_under_uniaxial_stress": {"[1 0 0]": {"HSE06": 61, "DD-r²SCAN": 70, "r²SCAN": 63}}}}, {"charge": -1, "net_spin_μB": 0, "structure_in_HSE06": {"point_group_within_0.1_Å": "1", "in_words": "One Si has 3 O at 1.65 to 1.68 Å and 1 N at 1.75 Å, and lies 0.78 Å from a site of Zr, which in the perfect crystal has 7 neighbours at a mean 2.15 Å. One N has 1 Si at 1.75 Å and 3 Zr at 2.24 to 2.35 Å, and lies 0.45 Å from a site of O, which in the perfect crystal has 4 neighbours at a mean 2.21 Å. The host's other largest moves are O by 0.43 Å and O by 0.33 Å.", "nearest_atoms_Å": ["N -0.81 0.25 0.22", "Si 0.81 -0.25 -0.21", "O 1.48 0.75 -1.34", "O 1.81 -1.60 -0.28", "O 1.43 0.26 1.25", "Zr -1.79 1.79 -1.08", "Zr -0.11 1.50 1.99", "Zr -2.24 -1.13 1.47"]}, "Bader_charges_and_volumes_in_HSE06": "Si +3.22 e and 3.5 Å³; N -2.00 e and 15.5 Å³", "elastic_dipole_eV": {"HSE06": [2.7, -2.3, 6.2, 0.1, 2.9, 2.3], "DD-r²SCAN": [4.4, -3.1, 9.7, 0.2, 2.4, 2.4], "r²SCAN": [4.2, -2.9, 9.0, 0.2, 2.5, 2.3]}, "relaxation_volume_Å3": {"HSE06": 2.5, "DD-r²SCAN": 5.8, "r²SCAN": 5.5}, "relaxation_volume_with_the_Fermi_level_at_the_conduction_band_Å3": {"HSE06": 3.1, "DD-r²SCAN": 5.5, "r²SCAN": 5.4}, "slopes_of_the_formation_energy": {"meV_per_%_of_biaxial_strain": {"(0 0 1)": {"HSE06": 67, "DD-r²SCAN": 94, "r²SCAN": 88}}, "meV_per_%_of_strain_under_uniaxial_stress": {"[1 0 0]": {"HSE06": -14, "DD-r²SCAN": -42, "r²SCAN": -36}}}}], "levels": [{"transition": "(+3/+2)", "above_the_valence_band_eV": {"HSE06": 2.23, "DD-r²SCAN": 2.42, "r²SCAN": 1.32}, "growth_of_its_distance_from_the_valence_band_meV_per_GPa": {"HSE06": 28, "DD-r²SCAN": 33, "r²SCAN": 32}, "growth_of_its_distance_from_the_conduction_band_meV_per_GPa": {"HSE06": -31, "DD-r²SCAN": -31, "r²SCAN": -31}}, {"transition": "(+2/-1)", "notes": ["These charges' lowest forms are different centres, on unlike sites, along unlike axes or with their parts exchanged. So this level and its shifts hold only if the defect can move from one to the other."], "above_the_valence_band_eV": {"HSE06": 2.28, "DD-r²SCAN": 2.62, "r²SCAN": 1.49}, "growth_of_its_distance_from_the_valence_band_meV_per_GPa": {"HSE06": -1, "DD-r²SCAN": 10, "r²SCAN": 9}, "growth_of_its_distance_from_the_conduction_band_meV_per_GPa": {"HSE06": -3, "DD-r²SCAN": -8, "r²SCAN": -8}}], "agreement_of_the_methods": "Each of the defect's volumes and slopes has 3 methods. Of the 16 that aren't close to zero, they differ on the sign of 3 (the biaxial slope for the charge +3 on (0 0 1), the uniaxial slope for the charge +3 on [1 0 0] and the shift of (+2/-1) from the valence band), and their range is a median 50% of the largest size. They differ on the order of the charges' volumes.", "series_in_HSE06": {"hydrostatic_pressure": {"volume_change_%": [-1.5, 0.0, 1.5], "pressure_GPa": [2.91, 0.0, -3.05], "band_gap_eV": [5.294, 5.296, 5.311], "charge_+3": {"change_in_formation_energy_meV": [-47, 0, -1], "the_same_at_the_conduction_band_meV": [-54, 0, 44], "mean_distance_from_N_to_its_2_nearest_O_Å": [1.405, 1.407, 1.41], "mean_distance_from_Si_to_its_4_nearest_O_Å": [1.746, 1.752, 1.757]}, "charge_+2": {"change_in_formation_energy_meV": [35, 0, -82], "the_same_at_the_conduction_band_meV": [31, 0, -52], "mean_distance_from_N_to_its_1_nearest_O_Å": [1.348, 1.348, 1.348], "mean_distance_from_Si_to_its_4_nearest_O_Å": [1.729, 1.731, 1.733]}, "charge_-1": {"change_in_formation_energy_meV": [67, 0, -34], "mean_distance_from_Si_to_its_3_nearest_O_Å": [1.668, 1.669, 1.67], "mean_distance_from_N_to_its_1_nearest_Si_Å": [1.749, 1.75, 1.752]}, "(+3/+2)_above_the_valence_band_eV": [2.315, 2.233, 2.152], "(+2/-1)_between_different_centres_above_the_valence_band_eV": [2.29, 2.279, 2.295], "notes": ["At -1.5%, the two levels of the charge +2 are in reverse order, so these forms give it no stable range there, though another of its centres might."]}, "biaxial_strain_on_(0 0 1)": {"strain_%": [-2.0, -1.0, 0.0, 1.0, 2.0], "stress_GPa": [-8.19, -4.09, 0.0, 3.97, 7.74], "volume_change_per_unit_strain": 1.05, "band_gap_eV": [5.553, 5.396, 5.296, 5.226, 5.17], "rise_of_the_valence_top_beyond_its_mean_slope_meV": [-42, -12, 0, -10, -36], "charge_+3": {"change_in_formation_energy_meV": [-166, -50, 0, -30, -122], "the_same_at_the_conduction_band_meV": [604, 250, 0, -240, -500], "mean_distance_from_N_to_its_2_nearest_O_Å": [1.405, 1.406, 1.407, 1.409, 1.411], "mean_distance_from_Si_to_its_4_nearest_O_Å": [1.748, 1.75, 1.752, 1.753, 1.754]}, "charge_+2": {"change_in_formation_energy_meV": [-316, -116, 0, 28, -21], "the_same_at_the_conduction_band_meV": [198, 84, 0, -113, -273], "mean_distance_from_N_to_its_1_nearest_O_Å": [1.349, 1.349, 1.348, 1.347, 1.346], "mean_distance_from_Si_to_its_4_nearest_O_Å": [1.723, 1.728, 1.731, 1.733, 1.735]}, "charge_-1": {"change_in_formation_energy_meV": [-187, -82, 0, 52, 68], "mean_distance_from_Si_to_its_3_nearest_O_Å": [1.667, 1.668, 1.669, 1.669, 1.667], "mean_distance_from_N_to_its_1_nearest_Si_Å": [1.733, 1.742, 1.75, 1.756, 1.759]}, "(+3/+2)_above_the_valence_band_eV": [2.083, 2.166, 2.233, 2.29, 2.334], "(+2/-1)_between_different_centres_above_the_valence_band_eV": [2.322, 2.291, 2.279, 2.288, 2.309], "notes": ["At +1% and +2%, the two levels of the charge +2 are in reverse order, so these forms give it no stable range there, though another of its centres might."]}, "uniaxial_stress_along_[1 0 0]": {"strain_%": [-1.0, 0.0, 1.0], "stress_GPa": [-2.3, 0.0, 2.43], "volume_change_per_unit_strain": 0.47, "band_gap_eV": [5.296, 5.296, 5.285], "charge_+3": {"change_in_formation_energy_meV": [1, 0, -13], "the_same_at_the_conduction_band_meV": [1, 0, -46], "mean_distance_from_N_to_its_2_nearest_O_Å": [1.408, 1.407, 1.407], "mean_distance_from_Si_to_its_4_nearest_O_Å": [1.752, 1.752, 1.751]}, "charge_+2": {"change_in_formation_energy_meV": [-63, 0, 51], "the_same_at_the_conduction_band_meV": [-63, 0, 28], "mean_distance_from_N_to_its_1_nearest_O_Å": [1.348, 1.348, 1.348], "mean_distance_from_Si_to_its_4_nearest_O_Å": [1.73, 1.731, 1.732]}, "charge_-1": {"change_in_formation_energy_meV": [18, 0, -8], "mean_distance_from_Si_to_its_3_nearest_O_Å": [1.669, 1.669, 1.669], "mean_distance_from_N_to_its_1_nearest_Si_Å": [1.748, 1.75, 1.752]}, "(+3/+2)_above_the_valence_band_eV": [2.169, 2.233, 2.296], "(+2/-1)_between_different_centres_above_the_valence_band_eV": [2.306, 2.279, 2.26], "notes": ["At +1%, the two levels of the charge +2 are in reverse order, so these forms give it no stable range there, though another of its centres might."]}}, "run_times": ["HSE06 relaxation and search for lower states of the perfect supercell, in the DFT code (144 atoms): 37 s on one H200.", "HSE06 relaxation and search for lower states, in the DFT code, 3 runs (144 atoms): 32 to 34 s each on one H100.", "HSE06 relaxations and searches for lower states under strain of the perfect supercell, in the DFT code, 2 runs (144 atoms): 54 to 107 s each on one H100.", "HSE06 relaxations and searches for lower states under strain of the perfect supercell, in the DFT code (144 atoms): 51 s on one H200.", "HSE06 relaxations and searches for lower states under strain, in the DFT code, 3 runs (144 atoms): 183 to 216 s each on one H100.", "DD-r²SCAN relaxation and search for lower states of the perfect supercell, in the DFT code (144 atoms): 49 s on one H200.", "DD-r²SCAN relaxation and search for lower states, in the DFT code, 3 runs (144 atoms): 41 to 46 s each on one H100.", "r²SCAN relaxation and search for lower states of the perfect supercell, in the DFT code (144 atoms): 147 s on 8 vCPUs (AMD EPYC).", "r²SCAN relaxation and search for lower states, in the DFT code, 3 runs (144 atoms): 276 to 502 s each on 8 vCPUs (AMD EPYC 9755)."]}